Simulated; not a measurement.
{"reaction": "Rh(EtCp)(cod) + N2H4 → Rh(NH2NH)(cod) + EtCpH", "what": "Protolysis in the gas: the NH2NH of N2H4 takes the place of EtCp on Rh, and that leaves with its H.", "abbreviations": {"EtCpH": "1-ethylcyclopentadiene, C7H10", "EtCp": "ethylcyclopentadienyl, C7H9", "cod": "1,5-cyclooctadiene, C8H12"}, "about": "One reaction of two uncharged molecules in the gas. The first is a precursor for atomic layer or chemical vapour deposition, a fragment of one or the product of its earlier exchanges, and the other a co-reactant, etchant, by-product or radical that it may meet. Such reactions run where doses overlap, and are only analogues of those on a surface. The reaction was listed by rule, so the same pair may react faster in another way, and its molecules may never have been made. Each is taken as a monomer, though some, such as BH3 and many of Al's, dimerise. Formulas show which atoms are joined, and no multiple bonds.", "method": {"program": "PySCF 2.15.1, in Gaussian basis sets with density fitting. Elements beyond Kr have scalar-relativistic core potentials, and lighter ones no relativity.", "search": "The learned potential OrbMol-v2 searched each molecule's shapes, conformers and spins. It sought the path from random guesses with the bonds half made, and by drawing the free molecules together, and followed each saddle down on both sides. Isomers of one complex are taken to interconvert freely.", "structures": "The lowest few forms of each molecule and the lowest path's saddles were relaxed in ωB97X-D3(BJ), in def2-TZVP with def2-SVP on C and H. So were that path's intermediates, and the reactants' complex and the deepest one where the potential binds them by over 34 kJ/mol, in one whole spin. That functional also gave the harmonic vibrations (by finite differences), the dipoles, the Mayer bond orders and the Hirshfeld charges, whose free atoms are spherical, spin-restricted Hartree–Fock ones.", "energies": "Single points on those structures in def2-TZVPD, with no counterpoise correction. ωB97M-V is the main method, and each molecule has the spin that is lowest in it. Open shells are unrestricted, and so is a singlet saddle, pair's complex or molecule with a partly filled d shell, where ωB97X-D3(BJ) finds that lower. Those states were tested for stability only in that functional, from which the others start. The d⁰ molecules of Cr, Ru and Os were tested too, unless a doubt says otherwise, but are taken as open shells only where all four functionals prefer that by 8 kJ/mol or more, since exact exchange favours it. Other singlet molecules are restricted and untested. r²SCAN has no exact exchange, and usually puts barriers too low. Spin–orbit coupling is left out, but for the levels of free O, OH and halogen atoms, which are from separate first-order PBE0 runs in our DFT code.", "thermal_terms": "Ideal gases at 1 bar, of rigid rotors with unscaled harmonic vibrations, each in one conformer. The entropy of modes under about 100 cm⁻¹ is damped by Grimme's formula. All the methods share these terms.", "rates": "Transition-state theory from the free reactants over each saddle, with Eckart's tunnelling. That is in series with their meeting, as hard spheres 5 Å across, and with the products' parting, by detailed balance with such a meeting (or for a single product, with its falling apart at kT/h). They're forward rates, in the limit of high pressure, with any complex in a steady state. An error of 10 kJ/mol changes one eightfold at 300 °C. The shared entropies' error can be tenfold too, and isn't in the spread."}, "known_errors": ["Against measurements on small molecules, ωB97M-V missed three of our five marks. Its reaction enthalpies are off by 7 kJ/mol on average (8%) in 27 cases with no transition metal, which passed, and by 20 (24%) in 14 with one, which missed. Its 16 rates of abstraction are off threefold on average, which passed. Its 12 other rates are off twentyfold, and their changes between like cases by 106%, which missed. The worst are its only two of transition metals: Ti(NMe2)4 with NH3 is ten million times too slow, for no known reason, and Fe(CO)4 with H2, which changes spin, 20,000 times too fast. Its 20 activation energies are off by 7 kJ/mol (42%), which missed. In that order CCSD(T), which lacks that Ti case, is off by 6%, 16%, elevenfold, eightfold and 21%. Four more cases have no calculated rate. Nearly all the rates are of silanes and germanes, and none is of Mo, W, Ru, Rh or Ir, nor of an exchange between centres, a silylation, an addition to an oxo or a transfer of O.", "In 47 random cases with a rate, most of them small, a separate search from other random starts gave one over ten times higher in 1 (2%), by 300,000 times, and over ten times lower in 2.", "DFT refines only the potential's lowest saddle for a stage, unless that fails. "], "molecules": {"Rh(EtCp)(cod)": {"spin": "singlet", "reacting_bonds": ["Rh–C 2.21 Å, order 0.45; summed over that group's 5 donor atoms, 1.80"], "charges_e": ["Rh +0.35"], "dipole_D": 0.41, "symmetry_number": 1}, "N2H4": {"spin": "singlet", "reacting_bonds": ["H–N 1.02 Å, order 0.99"], "dipole_D": 2.04, "symmetry_number": 2}, "Rh(NH2NH)(cod)": {"spin": "singlet", "reacting_bonds": ["Rh–N 1.99 Å, order 0.77; summed over that group's 2 donor atoms, 1.17"], "charges_e": ["Rh +0.28"], "dipole_D": 2.31, "symmetry_number": 1}, "EtCpH": {"spin": "singlet", "reacting_bonds": ["H–C 1.11 Å, order 0.92"], "dipole_D": 0.76, "symmetry_number": 1}}, "reaction_enthalpy_at_298_K_kJ_mol": {"ωB97M-V": 135.6, "PW6B95-D3(BJ)": 132.7, "PBE0-D3(BJ)": 130.4, "r²SCAN-D4": 117.3, "range": "18.3 kJ/mol, 14% of their mean size", "signs": "agree"}, "of_which_zero_point_kJ_mol": -4.1, "reaction_entropy_at_298_K_J_mol_K": 28.1, "ωB97M-V_reaction_free_energy_at_1_bar_kJ_mol": {"100 °C": 124.9, "200 °C": 121.7, "300 °C": 118.5, "400 °C": 115.2}, "paths": [{"whole_spin": "singlet", "tries": 248, "path": "The lowest found. A lower one may exist.", "stages": [{"saddle_between": "the reactants' complex and the products' complex, by descents on the potential, whose saddle is like this one", "imaginary_mode_cm-1": "722i", "enthalpy_over_the_free_reactants_at_298_K_kJ_mol": {"ωB97M-V": 133.3, "PW6B95-D3(BJ)": 129.9, "PBE0-D3(BJ)": 114.4, "r²SCAN-D4": 90.3, "range": "43.0 kJ/mol, 37% of their mean size", "signs": "agree"}, "of_which_zero_point_kJ_mol": -7.7, "entropy_at_298_K_J_mol_K": -173.5, "parting": ["Rh–C 2.39 Å, order 0.36; summed over that group's 5 donor atoms, 0.68", "H–N 1.55 Å, order 0.21"], "forming": ["Rh–N 2.02 Å, order 0.64; summed over that group's 2 donor atoms, 0.72", "H–C 1.24 Å, order 0.65"], "charge_on_the_first_reactants_atoms_e": 0.08, "structure_Å": "Rh 0.00 0.00 0.00; C 4.14 -3.62 -0.83; H 3.67 -3.59 0.17; H 3.62 -4.39 -1.42; H 5.18 -3.93 -0.70; C 4.06 -2.25 -1.51; H 4.58 -2.29 -2.48; H 4.60 -1.50 -0.91; C 2.66 -1.75 -1.75; C 2.36 -0.40 -2.26; H 3.02 0.11 -2.97; C 0.90 -0.34 -2.39; H 0.35 0.45 -2.90; C 0.37 -1.49 -1.83; H -0.66 -1.83 -1.94; C 1.47 -2.36 -1.43; H 1.35 -3.34 -0.97; C -2.11 -0.02 -0.62; H -2.10 -0.33 -1.67; C -1.88 -0.99 0.35; H -1.74 -2.02 0.01; C -2.22 -0.85 1.83; H -1.71 -1.67 2.36; H -3.30 -1.01 1.99; C -1.76 0.49 2.43; H -1.58 0.36 3.51; H -2.57 1.25 2.36; C -0.50 1.02 1.76; H 0.38 1.08 2.41; C -0.50 1.91 0.65; H 0.37 2.56 0.54; C -1.74 2.42 -0.05; H -2.20 3.25 0.52; H -1.41 2.86 -1.01; C -2.77 1.32 -0.34; H -3.47 1.22 0.50; H -3.38 1.61 -1.21; N 1.95 0.43 0.28; H 2.17 1.36 0.63; H 2.46 0.16 -1.15; N 2.52 -0.47 1.24; H 2.56 -1.38 0.79; H 1.88 -0.58 2.03"}], "lowest_complexes_found": [{"what": "the products' complex", "enthalpy_over_the_free_reactants_at_298_K_kJ_mol": {"ωB97M-V": 99.8, "PW6B95-D3(BJ)": 102.6, "PBE0-D3(BJ)": 92.8, "r²SCAN-D4": 66.1, "range": "36.5 kJ/mol, 40% of their mean size", "signs": "agree"}, "entropy_at_298_K_J_mol_K": -179.0, "parting": ["Rh–C 2.25 Å, order 0.49; summed over that group's 5 donor atoms, 0.99", "H–N 2.62 Å, order 0.00"], "forming": ["Rh–N 2.00 Å, order 0.78; summed over that group's 2 donor atoms, 1.11", "H–C 1.10 Å, order 0.90"], "charge_on_the_first_reactants_atoms_e": 0.02}]}], "rates": {"°C": [100, 200, 300, 400], "log10_rate_constant_cm3_per_molecule_and_s": {"ωB97M-V": [-34.2, -30.1, -27.4, -25.4], "PW6B95-D3(BJ)": [-33.7, -29.7, -27.1, -25.2], "PBE0-D3(BJ)": [-31.5, -28.0, -25.6, -24.0], "r²SCAN-D4": [-28.2, -25.3, -23.4, -22.1], "range": [6.0, 4.8, 4.0, 3.3]}, "ωB97M-V_log10_chance_per_collision": [-24.8, -20.7, -18.1, -16.2], "ωB97M-V_limited_at_300_°C_by": "a saddle", "ωB97M-V_tunnelling_factor_at_the_highest_saddle": [1.0, 1.0, 1.0, 1.0]}, "run_times": ["search over shapes, conformers and spins, with the learned potential OrbMol-v2, 2 runs (26 to 37 atoms): 118 to 287 s each on 16 vCPUs (AMD EPYC).", "ωB97X-D3(BJ) relaxations and vibrations, and single points in four functionals, in PySCF (37 atoms): 8,662 s on 16 vCPUs (Intel Xeon).", "search over shapes, conformers and spins, with the learned potential OrbMol-v2, 2 runs (6 to 17 atoms): 16 to 39 s each on 4 vCPUs (AMD EPYC).", "ωB97X-D3(BJ) relaxations and vibrations, and single points in four functionals, in PySCF, 2 runs (6 to 17 atoms): 35 to 633 s each on 4 vCPUs (AMD EPYC).", "ωB97X-D3(BJ) relaxations and vibrations, and single points in four functionals, in PySCF (26 atoms): 4,237 s on 8 vCPUs (AMD EPYC).", "search for a reaction's path, with the learned potential OrbMol-v2 (43 atoms): 5,918 s on 16 vCPUs (AMD EPYC).", "ωB97X-D3(BJ) saddle search and vibrations, and single points in four functionals, in PySCF (43 atoms): 6,763 s on 32 vCPUs (AMD EPYC).", "ωB97X-D3(BJ) relaxation of a complex, its vibrations, and single points in four functionals, in PySCF (43 atoms): 8,049 s on 32 vCPUs (AMD EPYC).", "search for a reaction's path, with the learned potential OrbMol-v2 (43 atoms): 3,509 s on 32 vCPUs (AMD EPYC)."]}